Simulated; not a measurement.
{"material": "Pm-3m PaIr₃(110) on P-4m2 AlInP₂(100) [zincblende (110)]", "family": "metals on semiconductors and insulators", "design": {"substrate": "AlInP2", "film": "PaIr3", "fit": 1}, "method": "One abrupt interface between two stoichiometric slabs in vacuum, at 0 K, with the film strained to the substrate. Indices are on the axes of each space group's standard setting. Each crystal was relaxed beforehand in r²SCAN+rVV10 in VASP. The learned potential PET-MAD ranked its faces and endings, and with D3 chose the arrangement, and but for magnetic metals and some other magnets set the film's thinning and inner displacements and each slab's far face, which DFT holds as they are. r²SCAN+rVV10 in our DFT code (PAW, 480 eV, dipole correction) relaxed up to 6 Å on each side of the interface, and the same atoms of each slab alone, for up to three pairs of endings. The values are those of the pair with the highest work of separation less the cost of its two cuts, which is the potential's less what the bare slabs gain in DFT. Band edges are those of the unstrained bulk crystals in HSE06, plus any spin–orbit shift from r²SCAN in VASP, lined up by the atoms' potentials in each slab's middle, and followed to the interface along any field there.", "check_against_measurements": {"summary": "The barriers were compared with published measurements on 249 pairs, whatever face was measured and with a pair's two barriers related by its measured gap, and were 0.45 eV off for electrons and 0.53 for holes (root mean square), with the largest misses on wide gaps. Their differences between two substrates under one metal beat predicting none, though for electrons only narrowly without the gaps of over 5 eV, but those between two metals on one substrate didn't: they were 0.44 eV off against 0.38, though 70% of those measured at 0.2 eV or more had the right sign. The works were compared with those of 62 pairs, mostly from liquid drops on ceramics or glass and then raised by 28% (the median by which the solid metals' calculated surface energies exceed their liquids' measured surface tensions), and were 0.76 J/m² too high on average, most of all on nitrides, SiC and diamond, and their differences were worse than predicting none (1.04 against 0.54 J/m²). The dipole is unchecked. Where two metals' barriers were calculated to differ by 0.65 eV or more, the measured difference was typically a third of that, so a ranking of metals is the calculation's, and may not hold in real contacts. The 25 electron barriers that were calculated at 0.6 eV or less, with 1.5 eV or more for holes, were 0.5 eV too low on average. About a fifth of the library was added after this comparison: most of its magnets, ordered alloys and semimetals, every crystal of over 24 atoms, and those with Pr, Nd or a noble gas. Eleven electron barriers with those metals, seven of them Cr's, were then 0.77 eV off, or 0.43 without Cr on BN, which was 2.2 eV too low. Three more were stopped unfinished.", "properties": {"electron barrier": {"bar": "missed, with an error in a change of substrate of 0.63 eV, against a bar of 0.40 and 1.31 for predicting no change", "least_change_taken_as_resolved": "0.65 eV"}, "hole barrier": {"bar": "missed, with an error in a change of substrate of 0.80 eV, against a bar of 0.40 and 1.71 for predicting no change", "least_change_taken_as_resolved": "0.8 eV"}}, "failed": {"a barrier's change between two metals on one substrate": "an error of 0.44 eV, against a bar of 0.40 and 0.38 for predicting no change", "work of separation": "an error in a change of 1.04 J/m², against a bar of 0.45 and 0.54 for predicting no change"}}, "known_limit": "Against measurements of liquid metals on crystals with a gap, this method's works of separation did worse than predicting no change. They are those of ideal, clean faces, and can be many times the measured ones, above all on diamond, SiC and nitrides.", "warnings": ["Under this face, AlInP₂'s ordered cell has planes with unlike shares of In and Al, where a random alloy's are alike. So its bare levels and the values belong to this ordering and ending, and needn't be the alloy's.", "AlInP₂ is a small ordered cell, which stands for a crystal whose mixed atoms are usually disordered. Its gap and band edges may differ from a random one's by a few tenths of an eV.", "Nothing tests how far the two crystals would react in time, or whether this interface could be grown. Other faces, endings or oxygen contents can give very different values."], "caution": "Some of these results are doubtful; see the notes after them.", "substrate": {"formula": "AlInP2", "space_group": "P-4m2", "lattice_lengths_A": [4.0, 4.0, 5.688], "face": "(100)", "cells_in_the_ending": 1, "outer_planes_before_relaxing": "AlP, InP at 2.0 Å", "on_the_relaxed_bare_face": "each element's outermost atom lies at a depth of 0.0 Å for P, 0.7 Å for Al and 2.1 Å for In", "hse06_gap_eV": 2.19, "r2scan_rvv10_gap_without_spin_orbit_coupling_eV": 1.84, "spin_orbit_coupling_included": true, "bare_ionisation_energy_eV": 5.96, "bare_electron_affinity_eV": 3.77}, "film": {"formula": "PaIr3", "space_group": "Pm-3m", "lattice_lengths_A": [4.049, 4.049, 4.049], "face": "(110)", "cells_in_the_ending": 1, "outer_planes_before_relaxing": "Ir₂, PaIr at 1.4 Å, Ir₂ at 2.9 Å", "on_the_relaxed_bare_face": "each element's outermost atom lies at a depth of 0.0 Å for Ir and 1.1 Å for Pa", "note": "The lattice lengths are the unstrained crystal's, and the bare levels the strained film's.", "bare_work_function_eV": 4.52}, "fit": "1 cell of PaIr₃(110) on 1 of AlInP₂(100), with [001] along [010], in 22.7 Å² and 40 atoms; the film is strained by −0.7% and −1.2% in the plane and +1.1% along its normal", "values": {"electron_barrier_eV": 0.96, "hole_barrier_eV": 1.22, "work_of_separation_J_per_m2": 3.62, "shortest_distance_across_A": 2.18, "interface_dipole_eV": -0.21}, "standard_errors": {"work_of_separation_J_per_m2": 0.05, "electron_barrier_eV": 0.03, "hole_barrier_eV": 0.03, "interface_dipole_eV": 0.12, "shortest_distance_across_A": 0.02}, "definitions": {"electron_barrier_eV": "The substrate's conduction edge less the Fermi level.", "hole_barrier_eV": "The Fermi level less the substrate's valence edge.", "work_of_separation_J_per_m2": "The energy to part the interface into two relaxed slabs, with the film still strained.", "shortest_distance_across_A": "The shortest distance between an atom of the substrate and one of the film.", "interface_dipole_eV": "How far joining raises the film's levels against the substrate's, from where a common vacuum level puts them.", "standard_errors": "Rough allowances for tied endings, a field in a slab, charge in r²SCAN's bands or a semimetal's gap on the k-mesh. They aren't statistical, and leave out the method's own error."}, "search": ["the learned potential PET-MAD, with D3's dispersion, relaxed 64 placings of 6 pairs of endings, and has a work of separation of 3.84 J/m² for this one", "AlInP₂ ends, before relaxing and in one cell of its face, in AlP, InP at 2.0 Å", "PaIr₃ ends, before relaxing and in one cell of its face, in Ir₂, PaIr at 1.4 Å, Ir₂ at 2.9 Å", "AlInP₂'s indices are on its ordered cell's axes, and its (100) is the (110) face of its parent zincblende"], "other_endings": ["in the same DFT with AlInP₂ ending in InP, AlP at 2.0 Å, which ranks 0.10 J/m² behind: electron barrier 0.90 eV, hole barrier 1.29 eV, dipole +0.03 eV and work of separation 3.52 J/m², with a bare ionisation energy of 5.78 eV for AlInP₂ and Ir–P nearest across (its joined cell's furthest atom, of In, moved 0.92 Å; less sure, for the start of a reaction or of mixing)", "in the same DFT with PaIr₃ ending in Ir, PaIr at 1.4 Å, Ir₂ at 2.9 Å (the cut goes through a plane of Ir₂, and leaves it partly filled, with Ir), which ranks 0.87 J/m² behind: electron barrier 1.19 eV, hole barrier 1.00 eV, dipole −0.90 eV and work of separation 2.75 J/m², with a bare work function of 4.07 eV for PaIr₃ and Ir–P nearest across (its joined cell's furthest atom, of Al, moved 0.52 Å)", "another pair of endings ties with the first, in this ranking or in the potential's alone, so its values could have come first"], "bonding": "shortest distance across 2.18 Å (Ir–P, the film's atom first); contacts within 1.17 times their covalent radii and 0.7 Å of both atoms' shortest: Ir–P 8.8 per nm² at 2.18–2.19 Å, Ir–Al 22.0 per nm² at 2.61–2.67 Å", "structure": {"cell_A": [[4.0, 0.0, 0.0], [0.0, 5.688, 0.0], [0.0, 0.0, 46.08]], "symbols": "In P Al P In P Al P In P Al P In P Al P In P Al P Pa Ir Ir Ir Pa Ir Ir Ir Pa Ir Ir Ir Pa Ir Ir Ir Pa Ir Ir Ir", "substrate_atoms": 20, "positions_from_the_learned_potential_A": [[3.99, 5.27, 7.19], [1.99, 3.94, 6.61], [2.0, 2.82, 8.7], [4.0, 1.53, 8.74], [0.0, 5.67, 10.79], [2.0, 4.11, 10.74], [2.0, 2.84, 12.75], [0.0, 1.55, 12.75], [0.0, 0.0, 14.75], [2.0, 4.14, 14.75], [2.0, 2.84, 16.75], [0.0, 1.55, 16.75], [0.0, 0.0, 18.75], [2.0, 4.14, 18.75], [2.0, 2.85, 20.78], [4.0, 1.59, 20.71], [0.0, 5.59, 22.55], [2.0, 4.07, 22.82], [1.99, 3.82, 25.3], [3.99, 1.04, 24.81], [1.98, 1.02, 39.47], [1.99, 3.86, 39.39], [3.99, 5.34, 38.16], [3.99, 2.4, 38.16], [1.99, 3.87, 36.63], [1.99, 1.03, 36.62], [3.99, 2.45, 35.15], [3.99, 5.3, 35.15], [1.99, 1.03, 33.69], [1.99, 3.88, 33.69], [3.99, 5.3, 32.24], [3.99, 2.45, 32.25], [1.99, 3.87, 30.78], [1.99, 1.03, 30.77], [3.99, 2.44, 29.32], [3.99, 5.3, 29.34], [1.99, 1.02, 27.82], [1.99, 3.87, 27.9], [3.99, 5.22, 26.42], [3.99, 2.56, 26.41]], "relaxed_positions_A": [[3.99, 5.27, 7.19], [1.99, 3.94, 6.61], [2.0, 2.82, 8.7], [4.0, 1.53, 8.74], [0.0, 5.67, 10.79], [2.0, 4.11, 10.74], [2.0, 2.84, 12.75], [0.0, 1.55, 12.75], [0.0, 0.0, 14.75], [2.0, 4.14, 14.75], [2.0, 2.84, 16.75], [0.0, 1.55, 16.75], [0.0, 0.0, 18.75], [2.0, 4.14, 18.75], [2.0, 2.86, 20.79], [4.0, 1.58, 20.72], [-0.0, 5.6, 22.58], [2.0, 4.08, 22.84], [1.99, 3.82, 25.32], [4.0, 1.02, 24.87], [1.99, 1.01, 39.42], [1.99, 3.85, 39.34], [3.99, 5.32, 38.11], [3.99, 2.38, 38.11], [1.99, 3.86, 36.57], [1.99, 1.01, 36.57], [3.99, 2.44, 35.1], [3.99, 5.28, 35.1], [1.99, 1.02, 33.64], [1.99, 3.86, 33.64], [3.99, 5.29, 32.19], [3.99, 2.44, 32.19], [1.99, 3.86, 30.76], [1.99, 1.02, 30.75], [3.99, 2.43, 29.3], [3.99, 5.29, 29.31], [1.99, 1.01, 27.82], [1.99, 3.86, 27.93], [3.99, 5.18, 26.44], [3.99, 2.55, 26.42]], "largest_force_eV_per_A": 0.023}, "notes_on_the_results": {"warnings": ["The crystals have begun to react or mix, and the values include that. These atoms have lost at least half of their shortest bonds to their own crystal, and are bonded to the other: 1 Al of AlInP₂ (from P to Ir) and 1 P of AlInP₂ (from Al to Ir)."]}, "run_times": ["structure search with the learned potential PET-MAD and D3 (40 atoms): 190 s on 16 vCPUs (AMD EPYC).", "r²SCAN+rVV10 potentials and edges of a bulk crystal in our DFT code (4 atoms): 5 s on 16 vCPUs (AMD EPYC).", "HSE06 band edges of a bulk crystal in our DFT code (4 atoms): 7 s on 16 vCPUs (AMD EPYC).", "r²SCAN+rVV10 relaxation of a slab in our DFT code, 5 runs (20 to 40 atoms): 159 to 418 s each on 16 vCPUs (Intel Xeon).", "r²SCAN+rVV10 single point of a slab in our DFT code, 5 runs (20 to 40 atoms): 164 to 568 s each on 16 vCPUs (AMD EPYC, Intel Xeon).", "r²SCAN+rVV10 relaxation of a slab in our DFT code, 2 runs (20 atoms): 32 to 51 s each on 16 vCPUs (Intel Xeon).", "r²SCAN+rVV10 single point of a slab in our DFT code, 2 runs (20 atoms): 25 to 38 s each on 16 vCPUs (Intel Xeon)."]}